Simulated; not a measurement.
{"property": "how strain changes a point defect's energies", "host": "rhombohedral LaAlO3", "formula": "LaAlO3", "defect": "a vacancy of Al", "symbol": "v_Al", "method": "Plane-wave PAW DFT, in a supercell of 160 sites with one k-point away from Γ, Gaussian smearing of 0.01 eV and no symmetry, at 0 K and without vibrations, dispersion or spin–orbit coupling. Each charge starts from its own lowest site, structure and spin, which a search of many sites, rebonded shapes and random moves had found in r²SCAN and HSE06, without strain and with an older build. HSE06 relaxed the atoms to 0.005 eV/Å without strain, and to 0.01 at each strain of the series. DD-r²SCAN and r²SCAN each moved the atoms again, without strain. Each method has its own lattice and elastic constants, and its cutoff's middle is 510 eV in HSE06, 570 eV in DD-r²SCAN and 570 eV in r²SCAN. DD-r²SCAN is a dielectric-dependent global hybrid on r²SCAN, whose 22.6% of exact exchange is the inverse of r²SCAN's optical permittivity. Each relaxed cell was searched for lower electronic states. A strained one starts from the unstrained structure and magnetic order, so another form may come lower under strain. Dipoles come from the stress less the perfect supercell's, averaged over the defect's own symmetry. Charged formation energies have Kumagai and Oba's correction, with r²SCAN's static permittivity and its slope in the strain. Their dipoles take the band edge's own slope, in place of the program's estimated offset.", "known_error": "Against measurements, and as a share of their mean size, HSE06 missed the volumes of 12 dopants in Si, Ge, GaAs and diamond by 20% on average, the pressure shifts of 16 levels in Si, Ge, GaAs and InP by 19%, and the traceless dipoles of 6 defects in Si and diamond by 26%, with every clear sign right. Most of those levels' shifts are largely the band's own. No other host was checked, and so no oxide or nitride.", "definitions": "Strain and stress are positive in tension. The conventional cell's a lies along x and its b in the plane of x and y, and tensors are listed as xx, yy, zz, yz, xz and xy. The elastic dipole is minus the formation energy's slope in the strain, with the atoms' chemical potentials fixed. The relaxation volume is that energy's slope in the pressure, where 1 Å³ is 6.24 meV/GPa. It's the crystal's change of volume at a fixed number of sites. An atom's listed neighbours are only its nearest, and may leave out bonds that are over about a tenth longer. So these volumes and the series leave out the new site that a vacancy's atom may take elsewhere, which its formation volume and enthalpy would include. A charged defect's values depend on where its electrons go, and have the Fermi level tied to the valence band's top unless they name the conduction band. Where a strain splits either edge, dipoles and slopes take its mean, while the series takes the highest valence state and the lowest conduction one. Under biaxial strain the crystal is a film on the named plane with a free face, and under uniaxial stress a bar along the named direction with free sides, both by linear elasticity. The values hold only for the printed form and its copies under the host's symmetry. Any form on an unlike site or along an unlike bond wasn't strained, though it can lie close in energy and have slopes of the other sign.", "notes": ["This host's stress is far from linear in a strain of 1%, so its elastic constants, and the volumes and slopes that rest on them, are rough.", "By the search it can also take the charge 0, +1 and +2, at which it wasn't strained.", "At a biaxial strain of -2% in HSE06, the charge -3 may have changed its form, as its energy is 42 meV lower than the stresses account for."], "host_crystal": {"space_group": "R-3c", "a_b_c_Å": {"HSE06": [5.359, 5.359, 13.07], "DD-r²SCAN": [5.341, 5.341, 13.046], "r²SCAN": [5.369, 5.369, 13.111]}, "volume_per_atom_Å3": {"HSE06": 10.83, "DD-r²SCAN": 10.74, "r²SCAN": 10.91}, "bulk_modulus_GPa": {"HSE06": 200, "DD-r²SCAN": 211, "r²SCAN": 200}, "elastic_constants_in_HSE06_GPa": {"C11": 333, "C12": 166, "C13": 95, "C14": 47, "C24": -47, "C33": 425, "C44": 115, "C56": 47, "C66": 83}, "band_gap_eV": {"HSE06": 5.46, "DD-r²SCAN": 6.22, "r²SCAN": 4.39}, "gap_under_pressure_meV_per_GPa": {"HSE06": -9.1, "DD-r²SCAN": -8.3, "r²SCAN": -5.9}, "dipole_to_add_per_unit_charge_for_the_conduction_band_in_HSE06_eV": [-3.9, -3.9, 2.6, 0.0, 0.0, 0.0]}, "states": [{"charge": -3, "net_spin_μB": 0, "structure_in_HSE06": {"point_group_within_0.1_Å": "-3", "in_words": "A site of Al, which in the perfect crystal has 6 neighbours at a mean 1.90 Å, is empty, with 6 O at 2.05 Å from its middle.", "nearest_atoms_Å": ["O -0.15 1.68 1.16", "O 0.20 -1.67 -1.17", "O -1.34 -0.99 1.16", "O 1.38 0.99 -1.17", "O 1.56 -0.68 1.16", "O -1.52 0.69 -1.16"]}, "elastic_dipole_eV": {"HSE06": [11.9, 11.9, 13.2, 0.0, 0.0, 0.0], "DD-r²SCAN": [11.8, 11.8, 13.3, 0.0, 0.0, 0.0], "r²SCAN": [11.2, 11.2, 12.5, 0.0, 0.0, 0.0]}, "relaxation_volume_Å3": {"HSE06": 9.9, "DD-r²SCAN": 9.3, "r²SCAN": 9.3}, "relaxation_volume_with_the_Fermi_level_at_the_conduction_band_Å3": {"HSE06": 14.2, "DD-r²SCAN": 13.3, "r²SCAN": 12.1}, "slopes_of_the_formation_energy": {"meV_per_%_of_biaxial_strain": {"(0 0 1)": {"HSE06": -179, "DD-r²SCAN": -178, "r²SCAN": -168}}, "meV_per_%_of_strain_under_uniaxial_stress": {"[1 0 0]": {"HSE06": -39, "DD-r²SCAN": -42, "r²SCAN": -38}}}}], "agreement_of_the_methods": "Each of the defect's volumes and slopes has 3 methods. Of the 4 that aren't close to zero, they agree on every sign, and their range is a median 8% of the largest size.", "series_in_HSE06": {"hydrostatic_pressure": {"volume_change_%": [-1.5, 0.0, 1.5], "pressure_GPa": [3.1, 0.0, -2.89], "band_gap_eV": [5.426, 5.456, 5.486], "charge_-3": {"change_in_formation_energy_meV": [178, 0, -189], "mean_distance_from_an_empty_site_of_Al_to_its_neighbours_Å": [2.027, 2.048, 2.069]}}, "biaxial_strain_on_(0 0 1)": {"strain_%": [-2.0, -1.0, 0.0, 1.0, 2.0], "stress_GPa": [-9.81, -4.72, 0.0, 4.4, 8.5], "volume_change_per_unit_strain": 1.55, "band_gap_eV": [5.244, 5.36, 5.456, 5.516, 5.526], "rise_of_the_valence_top_beyond_its_mean_slope_meV": [13, 3, 0, 23, 87], "charge_-3": {"change_in_formation_energy_meV": [205, 152, 0, -273, -715], "mean_distance_from_an_empty_site_of_Al_to_its_neighbours_Å": [2.008, 2.023, 2.048, 2.075, 2.104]}}, "uniaxial_stress_along_[1 0 0]": {"strain_%": [-1.0, 0.0, 1.0], "stress_GPa": [-2.82, 0.0, 3.0], "volume_change_per_unit_strain": 0.34, "band_gap_eV": [4.99, 5.456, 5.163], "rise_of_the_valence_top_beyond_its_mean_slope_meV": [78, 0, 32], "charge_-3": {"change_in_formation_energy_meV": [-198, 0, -143], "mean_distance_from_an_empty_site_of_Al_to_its_neighbours_Å": [2.043, 2.048, 2.054]}}}, "run_times": ["HSE06 relaxation and search for lower states of the perfect supercell, in the DFT code (160 atoms): 37 s on one H200.", "HSE06 relaxation and search for lower states, in the DFT code, 2 runs (159 atoms): 33 to 47 s each on one H200.", "HSE06 relaxations and searches for lower states under strain of the perfect supercell, in the DFT code, 3 runs (160 atoms): 58 to 96 s each on one H200.", "HSE06 relaxations and searches for lower states under strain, in the DFT code (159 atoms): 214 s on one H200.", "DD-r²SCAN relaxation and search for lower states of the perfect supercell, in the DFT code (160 atoms): 49 s on one H200.", "DD-r²SCAN relaxation and search for lower states, in the DFT code (159 atoms): 43 s on one H200.", "r²SCAN relaxation and search for lower states of the perfect supercell, in the DFT code (160 atoms): 339 s on 8 vCPUs (AMD EPYC).", "r²SCAN relaxation and search for lower states, in the DFT code (159 atoms): 235 s on 8 vCPUs (AMD EPYC)."]}